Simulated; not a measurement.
{"formula": "ZrPt5Sb", "space_group": "P4/mmm", "property": "plasma frequency and Fermi velocity", "method": {"name": "r²SCAN", "program": "The DFT code and BoltzTraP2 26.3.1", "known_error": "In our tests on 28 metals, its plasma frequencies missed the measured ones by 13% in the median and were mostly too high, most of all in the magnets Fe and FeSn, at 1.7 and 2.6 times the measured."}, "notes": ["BoltzTraP2 interpolated the bands from 160 irreducible k-points. The sums over the Fermi surface are at 300 K, without spin–orbit coupling. The plasma frequency is Drude's, unscreened. All electrons are taken to have one mean free path λ, which isn't calculated. Correlations that make electrons heavier are left out."], "values": {"plasma_frequency_eV": 2.99, "rms_fermi_velocity_1e5_m_per_s": 3.74, "resistivity_times_mean_free_path_1e-16_ohm_m2": 22.6, "lowest_plasma_frequency_eV": 2.74, "highest_plasma_frequency_eV": 3.11, "resistivity_times_mean_free_path_along_best_axis_1e-16_ohm_m2": 21.2, "resistivity_times_mean_free_path_along_worst_axis_1e-16_ohm_m2": 26.1}, "structure": {"cell": {"a": 4.02, "c": 7.676}, "sites": [["Zr", "1a", 0, 0, 0], ["Pt", "1c", 0.5, 0.5, 0], ["Pt", "4i", 0, 0.5, 0.2603], ["Sb", "1d", 0.5, 0.5, 0.5]], "relaxed_in": "r²SCAN", "starting_structure": "a guess, made by putting other elements into another crystal's structure, and relaxing or resizing it with learned potentials"}, "ground_state": {"method": "r²SCAN", "program": "dft", "energy_above_hull_meV_per_atom": 12, "magnetic_order": "none"}, "notes_on_the_results": {"notes": ["The plasma frequency is 3.11 eV in the ab plane and 2.74 along c, with a root mean square of 2.99. On their own k-mesh, these sums have 0.43 states per eV and atom at the Fermi level.", "The resistivity times λ is 21.2 × 10⁻¹⁶ Ω m² in the ab plane and 26.1 along c, with a harmonic mean of 22.6."]}, "run_times": {"this_property": ["r²SCAN single point with band energies, 2 runs (7 atoms, 384 k-points): 14 s (bands at 72 k-points) and 18 s (bands at 160 k-points) on 4 vCPUs (AMD EPYC).", "r²SCAN single point with band energies (7 atoms, 384 k-points, bands at 320 k-points): 13 s on 16 vCPUs (AMD EPYC).", "BoltzTraP2, band interpolation and Boltzmann transport, 2 runs (7 atoms, 6 bands): 6 s (72 irreducible k-points) and 7 s (160 irreducible k-points) on 4 vCPUs (AMD EPYC).", "Together these used 6.5 vCPU-minutes."]}}